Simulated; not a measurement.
{"property": "segregation of a dopant, solute or vacancy to a planar fault", "host": "Ti", "host_structure": "hcp", "fault": "top of the slip by 1/3[-1 2 -1 0] on (1 0 -1 0)", "guest": "P on a site of Ti", "series": ["Guests on sites of Ti at the top of the slip by 1/3[-1 2 -1 0] on (1 0 -1 0) in hcp Ti"], "definition": "A segregation energy is that of the cell with the guest at a site, less that with it at the reference, 11.1 Å from the fault's middle. A negative one means that the fault binds the guest. The crystal has slipped by 0.35 of the vector, where its energy is highest, so a negative one lowers the barrier to slip.", "method": "r²SCAN, with plane waves and PAW, in a fixed periodic cell of 144 sites, in which the faults lie 23 Å apart and the guest 11.0 Å from its images. The learned potential PET-MAD, which knows no charge, relaxed 15 starts, with the guest or its neighbours pushed off each site. r²SCAN relaxed every atom, from each ideal site and from a form off it, keeping each start's symmetry, with each atomic plane's centre held sideways. The plane waves faded out smoothly about a cutoff of 360 eV, with Gaussian smearing of 0.2 eV, and energies are taken to zero width. It was relaxed on 3×3×1 k-points, and its energy is on 6×6×2. The DFT code's search for lower electronic states ran on each final structure, on the coarser mesh, and included magnetic ones. PBEsol and RPBE repeated the main sites as single points on r²SCAN's structures, at 330 and 330 eV. The structures were scaled by 0.989 for PBEsol and 1.011 for RPBE, which brings the pure host to that functional's own volume. There is no spin–orbit coupling, and no vibration or temperature. Neighbours are listed out to 3.51 Å, or to 1.22 times the nearest one's distance if that is more.", "known_errors": "These segregation energies haven't been checked against measurements. Wider or longer cells, or denser k-meshes, moved the energies of ten substitutional solutes in nonmagnetic elemental metals by 0.005 eV (5%) on average, and at most by 0.02. Larger cells weren't tried in compounds. A search with three times the starts and no symmetry changed one of 13 cases drawn at random, none of them an interstitial, by over 0.01 eV. That was Ni in TiN, by 0.06, which can leave its site in several directions. A metal's expansion is an estimate, corrected by the finer mesh's stress and a guessed stiffness, and can differ by 0.05 Å from its relaxed structure's.", "doubts": ["Some of these results are doubtful; see the notes after them."], "segregation_energy_on_the_site_nearest_the_fault's_middle_eV": {"PBEsol": 0.449, "RPBE": 0.356}, "lowest_site_near_the_fault": {"height_ang": -1.85, "segregation_energy_eV": {"PBEsol": -0.279, "RPBE": -0.389}}, "sites": [{"height_ang": -0.81, "segregation_energy_eV": {"PBEsol": 0.449, "RPBE": 0.356}, "r2SCAN": {"without_the_guest": {"neighbours_ang": "1 Ti at 2.703, 6 Ti at 2.935, 2 Ti at 2.994, 2 Ti at 3.014, 2 Ti at 3.416", "moment_muB": -0.44}, "neighbours_ang": "1 Ti at 2.553, 1 Ti at 2.592, 1 Ti at 2.623, 2 Ti at 2.739, 2 Ti at 2.775, 1 Ti at 2.842, 2 Ti at 2.976, 1 Ti at 3.359", "move_off_the_site_ang": 0.43, "moment_muB": 0.03}}, {"height_ang": -1.85, "segregation_energy_eV": {"PBEsol": -0.279, "RPBE": -0.389}, "r2SCAN": {"without_the_guest": {"neighbours_ang": "1 Ti at 2.703, 2 Ti at 2.801, 2 Ti at 2.898, 6 Ti at 2.935", "moment_muB": 0.41}, "neighbours_ang": "1 Ti at 2.588, 3 Ti at 2.698, 1 Ti at 2.754, 1 Ti at 2.785, 3 Ti at 2.870, 2 Ti at 2.932", "move_off_the_site_ang": 0.1, "moment_muB": 0.01}}, {"height_ang": -3.42, "r2SCAN": {"without_the_guest": {"neighbours_ang": "2 Ti at 2.801, 4 Ti at 2.898, 2 Ti at 2.936, 2 Ti at 2.957, 2 Ti at 2.994", "moment_muB": 0.0}, "neighbours_ang": "2 Ti at 2.728, 2 Ti at 2.781, 2 Ti at 2.803, 2 Ti at 2.826, 1 Ti at 2.830, 1 Ti at 2.846, 1 Ti at 2.864, 1 Ti at 3.016", "move_off_the_site_ang": 0.07, "moment_muB": 0.0}}, {"height_ang": -9.42, "r2SCAN": {"without_the_guest": {"neighbours_ang": "2 Ti at 2.866, 4 Ti at 2.879, 6 Ti at 2.936", "moment_muB": -0.01}, "neighbours_ang": "2 Ti at 2.776, 4 Ti at 2.787, 1 Ti at 2.819, 1 Ti at 2.829, 4 Ti at 2.851", "move_off_the_site_ang": 0.01, "moment_muB": 0.0}}, {"height_ang": 11.1, "role": "the reference", "stands_at_eV": 0.0, "r2SCAN": {"without_the_guest": {"neighbours_ang": "2 Ti at 2.866, 4 Ti at 2.876, 4 Ti at 2.936, 2 Ti at 2.943", "moment_muB": -0.0}, "neighbours_ang": "2 Ti at 2.770, 4 Ti at 2.786, 2 Ti at 2.835, 2 Ti at 2.852, 2 Ti at 2.861", "move_off_the_site_ang": 0.01, "moment_muB": 0.0}}], "clean_fault_r2SCAN": {"energy_mJ_per_m2": 294, "expansion_along_the_normal_ang": 0.18, "volume_for_each_site_ang3": 17.45}, "perfect_crystal_r2SCAN": {"space_group": "P6_3/mmc (194)", "unstrained_cell_to_which_the_indices_refer": {"a_ang": 2.936, "b_ang": 2.936, "c_ang": 4.639, "alpha": 90.0, "beta": 90.0, "gamma": 120.0}, "bulk_modulus_at_fixed_shape_and_sites_GPa": 117}, "structures_r2SCAN": {"about": "The atoms are those nearest the guest, in Å from it, with z along the fault's normal.", "cell_ang": [[5.872, -9.278, 0.0], [5.872, 9.278, 0.0], [0.44, 0.0, 23.067]], "at_a_height_of_-0.81_ang": ["P 0.000 0.000 0.000", "Ti 0.791 0.000 2.427", "Ti -1.163 0.000 -2.317", "Ti -2.593 0.000 0.395", "Ti -1.154 2.343 -0.826", "Ti -1.154 -2.343 -0.826", "Ti 1.668 2.158 -0.514", "Ti 1.668 -2.158 -0.514", "Ti 1.709 0.000 -2.271", "Ti -0.787 2.232 1.804", "Ti -0.787 -2.232 1.804", "Ti 3.333 0.000 0.424", "Ti -2.278 0.000 3.063", "Ti 2.343 2.410 2.098", "Ti 2.343 -2.410 2.098", "Ti 0.286 2.343 -3.280", "Ti 0.286 -2.343 -3.280", "Ti 0.309 4.591 0.270", "Ti 0.309 -4.591 0.270", "Ti -4.070 0.000 -2.278", "Ti -4.045 -2.336 -0.752", "Ti -4.045 2.336 -0.752", "Ti 3.674 0.000 3.037", "Ti -3.725 -2.303 1.893", "Ti -3.725 2.303 1.893", "Ti -2.640 -2.341 -3.244", "Ti -2.640 2.341 -3.244", "Ti 0.299 0.000 -4.878", "Ti 0.691 2.214 4.435", "Ti 0.691 -2.214 4.435"], "at_the_reference": ["P 0.000 0.000 0.000", "Ti 0.009 -2.254 -1.609", "Ti -0.007 2.255 -1.609", "Ti -1.404 -2.268 0.799", "Ti 1.405 2.269 0.798", "Ti -1.398 2.270 0.813", "Ti 1.398 -2.269 0.813", "Ti 1.398 0.005 2.466", "Ti -1.399 -0.005 2.467", "Ti 2.852 -0.005 -0.045", "Ti -2.851 0.005 -0.044", "Ti -1.459 -0.005 -2.460", "Ti 1.459 0.005 -2.461", "Ti -2.989 2.352 -1.716", "Ti 0.004 -2.341 3.455", "Ti -0.003 2.341 3.455", "Ti 2.990 -2.353 -1.717", "Ti -2.994 -2.352 -1.712", "Ti 2.994 2.354 -1.713", "Ti 0.001 4.641 -0.018", "Ti 0.000 -4.641 -0.017", "Ti 1.458 -2.301 -4.198", "Ti -1.459 2.301 -4.199", "Ti 1.459 2.302 -4.201", "Ti -1.459 -2.301 -4.203", "Ti 2.919 -2.309 3.366", "Ti -2.918 2.308 3.366", "Ti 4.375 2.311 0.840", "Ti -4.375 -2.311 0.840", "Ti 4.378 -2.312 0.839"]}, "notes_on_the_results": {"doubts": ["The two farthest sites differ by 0.032 eV, or 7% of the largest energy near the fault, so the reference is that uncertain.", "r²SCAN gave the host's atoms moments of up to 0.68 μB, though it isn't a magnet, and magnetised the fault even without a guest. It tends to overstate metals' magnetism."]}, "run_times": ["r²SCAN relaxation of the perfect crystal, in the DFT code (2 atoms): 17 s on 8 vCPUs (AMD EPYC).", "r²SCAN single points of the perfect crystal, in the DFT code (18 atoms): 259 s on 8 vCPUs (AMD EPYC).", "r²SCAN relaxations and single points along a slip, in the DFT code, 2 runs (18 atoms): 1,032 to 3,156 s each on 16 vCPUs (AMD EPYC).", "a search of a guest's sites and forms on the learned potential PET-MAD (144 atoms): 40 s on 16 vCPUs (AMD EPYC).", "r²SCAN runs of the wide cell without a guest, in the DFT code, 2 runs (144 atoms): 147 to 595 s each on 16 vCPUs (AMD EPYC).", "r²SCAN relaxation and single point of a guest at one site, in the DFT code, 10 runs (144 atoms): 5,852 to 10,303 s each on 32 vCPUs (AMD EPYC).", "PBEsol search for the perfect crystal's volume, in the DFT code (2 atoms): 5 s on 8 vCPUs (AMD EPYC).", "PBEsol single points on r²SCAN's structures, in the DFT code, 2 runs (144 atoms): 773 to 813 s each on 32 vCPUs (AMD EPYC).", "PBEsol single points on r²SCAN's structures, in the DFT code (144 atoms): 1,083 s on 16 vCPUs (AMD EPYC).", "RPBE search for the perfect crystal's volume, in the DFT code (2 atoms): 7 s on 8 vCPUs (AMD EPYC).", "RPBE single points on r²SCAN's structures, in the DFT code, 2 runs (144 atoms): 970 to 1,400 s each on 32 vCPUs (AMD EPYC).", "RPBE single points on r²SCAN's structures, in the DFT code (144 atoms): 2,135 s on 16 vCPUs (AMD EPYC)."]}